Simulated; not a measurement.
{"series": "Pairs of C on a site of O with a defect between the sites in β-Ga2O3, at the charge +3", "what_changes": "the partner", "about": "These values are gathered from the members' own records, and the series may have further members that aren't given here. A pair of members is compared in the methods that have both. The methods disagree on it if two put it in opposite orders, each by more than any stated margin, and it's otherwise too close to tell if one is within that margin. Signs are counted likewise. A percentage is null where the mean size is within the margin. Agreement between methods doesn't show that they're right.", "quantities": [{"quantity": "the relaxation volume with the Fermi level tied to the conduction band's edge, in Å³", "methods_and_checks": ["Plane-wave PAW DFT, from supercells' stresses, with each method on its own lattice. Against measurements, and as a share of their mean size, HSE06 missed the volumes of 12 dopants in Si, Ge, GaAs and diamond by 20% on average, the pressure shifts of 16 levels in Si, Ge, GaAs and InP by 19%, and the traceless dipoles of 6 defects in Si and diamond by 26%, with every clear sign right. Most of those levels' shifts are largely the band's own. No other host was checked, and so no oxide or nitride."], "members": [{"member": "an interstitial Ga", "HSE06": 43.4, "DD-r²SCAN": 42.1, "r²SCAN": 42.6}, {"member": "an interstitial H", "HSE06": 30.9, "DD-r²SCAN": 29.5, "r²SCAN": 29.5}], "agreement": {"margin": 0.7, "all methods": {"on_each_member's_sign": {"agree": 2, "disagree": 0}, "on_each_pair's_order": {"agree": 1, "disagree": 0}}, "DD-r²SCAN against HSE06": {"on_each_member's_sign": {"agree": 2, "disagree": 0}, "on_each_pair's_order": {"agree": 1, "disagree": 0}, "mean_difference": -1.35, "mean_absolute_difference_as_percent_of_the_mean_size": 3.6, "mean_absolute_difference_in_changes_between_members_as_percent_of_their_mean_size": 0.8}, "r²SCAN against HSE06": {"on_each_member's_sign": {"agree": 2, "disagree": 0}, "on_each_pair's_order": {"agree": 1, "disagree": 0}, "mean_difference": -1.1, "mean_absolute_difference_as_percent_of_the_mean_size": 3.0, "mean_absolute_difference_in_changes_between_members_as_percent_of_their_mean_size": 4.8}}}]}